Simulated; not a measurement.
{"material": "Pnma PtSi(101) on Ia-3 Lu₂O₃(110)", "family": "metals on semiconductors and insulators", "design": {"substrate": "Lu2O3", "film": "PtSi", "fit": 1}, "method": "One abrupt interface between two stoichiometric slabs in vacuum, at 0 K, with the film strained to the substrate. Indices are on the axes of each space group's standard setting. Each crystal was relaxed beforehand in r²SCAN+rVV10 in VASP. The learned potential PET-MAD ranked its faces and endings, and with D3 chose the arrangement, and but for magnetic metals and some other magnets set the film's thinning and inner displacements and each slab's far face, which DFT holds as they are. r²SCAN+rVV10 in our DFT code (PAW, 480 eV, dipole correction) relaxed up to 6 Å on each side of the interface, and the same atoms of each slab alone, for up to three pairs of endings. The values are those of the pair with the highest work of separation less the cost of its two cuts, which is the potential's less what the bare slabs gain in DFT. Band edges are those of the unstrained bulk crystals in HSE06, plus any spin–orbit shift from r²SCAN in VASP, lined up by the atoms' potentials in each slab's middle, and followed to the interface along any field there.", "check_against_measurements": {"summary": "The barriers were compared with published measurements on 249 pairs, whatever face was measured and with a pair's two barriers related by its measured gap, and were 0.45 eV off for electrons and 0.53 for holes (root mean square), with the largest misses on wide gaps. Their differences between two substrates under one metal beat predicting none, though for electrons only narrowly without the gaps of over 5 eV, but those between two metals on one substrate didn't: they were 0.44 eV off against 0.38, though 70% of those measured at 0.2 eV or more had the right sign. The works were compared with those of 62 pairs, mostly from liquid drops on ceramics or glass and then raised by 28% (the median by which the solid metals' calculated surface energies exceed their liquids' measured surface tensions), and were 0.76 J/m² too high on average, most of all on nitrides, SiC and diamond, and their differences were worse than predicting none (1.04 against 0.54 J/m²). The dipole is unchecked. Where two metals' barriers were calculated to differ by 0.65 eV or more, the measured difference was typically a third of that, so a ranking of metals is the calculation's, and may not hold in real contacts. The 25 electron barriers that were calculated at 0.6 eV or less, with 1.5 eV or more for holes, were 0.5 eV too low on average. About a fifth of the library was added after this comparison: most of its magnets, ordered alloys and semimetals, every crystal of over 24 atoms, and those with Pr, Nd or a noble gas. Eleven electron barriers with those metals, seven of them Cr's, were then 0.77 eV off, or 0.43 without Cr on BN, which was 2.2 eV too low. Three more were stopped unfinished.", "properties": {"electron barrier": {"bar": "missed, with an error in a change of substrate of 0.63 eV, against a bar of 0.40 and 1.31 for predicting no change", "least_change_taken_as_resolved": "0.65 eV"}, "hole barrier": {"bar": "missed, with an error in a change of substrate of 0.80 eV, against a bar of 0.40 and 1.71 for predicting no change", "least_change_taken_as_resolved": "0.8 eV"}}, "failed": {"a barrier's change between two metals on one substrate": "an error of 0.44 eV, against a bar of 0.40 and 0.38 for predicting no change", "work of separation": "an error in a change of 1.04 J/m², against a bar of 0.45 and 0.54 for predicting no change"}}, "warnings": ["The 4f electrons of Lu are held in the core, as for a trivalent atom, by pslibrary's PAW files with an added f projector that was set by agreement with VASP.", "Only those faces of Lu₂O₃ that have small cells were tried, so it may have one of lower energy.", "Nothing tests how far the two crystals would react in time, or whether this interface could be grown. Other faces, endings or oxygen contents can give very different values."], "caution": "Some of these results are doubtful; see the notes after them.", "substrate": {"formula": "Lu2O3", "space_group": "Ia-3", "face": "(110)", "cells_in_the_ending": 1, "outer_planes_before_relaxing": "Lu₃O₃, LuO₃ at 0.4 Å, LuO₃ at 1.8 Å, Lu₃O₂ at 2.2 Å", "on_the_relaxed_bare_face": "each element's outermost atom lies at a depth of 0.0 Å for O and 0.1 Å for Lu", "hse06_gap_eV": 5.72, "r2scan_rvv10_gap_without_spin_orbit_coupling_eV": 4.64, "spin_orbit_coupling_included": true, "bare_ionisation_energy_eV": 6.01, "bare_electron_affinity_eV": 0.29}, "film": {"formula": "PtSi", "space_group": "Pnma", "face": "(101)", "cells_in_the_ending": 1, "outer_planes_before_relaxing": "Pt₂Si, Si at 0.9 Å, Si at 1.7 Å, Pt₂Si at 2.5 Å", "on_the_relaxed_bare_face": "each element's outermost atom lies at a depth of 0.0 Å for Si and 0.1 Å for Pt", "note": "The lattice lengths are the unstrained crystal's, and the bare levels the strained film's.", "bare_work_function_eV": 5.14}, "fit": "5 cells of PtSi(101) on 2 of Lu₂O₃(110), with [11-1] along [1-1-1], in 148.3 Å² and 320 atoms; the film is strained by +4.6% and −3.7% in the plane and +0.1% along its normal", "values": {"electron_barrier_eV": 2.82, "hole_barrier_eV": 2.9, "work_of_separation_J_per_m2": 1.38, "shortest_distance_across_A": 1.68, "interface_dipole_eV": 2.03}, "standard_errors": {}, "definitions": {"electron_barrier_eV": "The substrate's conduction edge less the Fermi level.", "hole_barrier_eV": "The Fermi level less the substrate's valence edge.", "work_of_separation_J_per_m2": "The energy to part the interface into two relaxed slabs, with the film still strained.", "shortest_distance_across_A": "The shortest distance between an atom of the substrate and one of the film.", "interface_dipole_eV": "How far joining raises the film's levels against the substrate's, from where a common vacuum level puts them."}, "search": ["the learned potential PET-MAD, with D3's dispersion, relaxed 32 placings of 2 pairs of endings, and has a work of separation of 1.41 J/m² for this one", "Lu₂O₃ ends, before relaxing and in one cell of its face, in Lu₃O₃, LuO₃ at 0.4 Å, LuO₃ at 1.8 Å, Lu₃O₂ at 2.2 Å", "PtSi ends, before relaxing and in one cell of its face, in Pt₂Si, Si at 0.9 Å, Si at 1.7 Å, Pt₂Si at 2.5 Å"], "other_endings": ["in the same DFT with Lu₂O₃ ending in LuO₃, Lu₃O₂ at 0.4 Å, O at 0.6 Å, Lu₃O₃ at 2.0 Å, which ranks 0.08 J/m² behind: electron barrier 2.69 eV, hole barrier 3.02 eV, dipole +1.95 eV and work of separation 1.31 J/m², with a bare ionisation energy of 6.21 eV for Lu₂O₃ and Si–O nearest across (its joined cell's furthest atom, of Si, moved 1.44 Å; less sure, for a rearranged joined cell)"], "bonding": "shortest distance across 1.68 Å (Si–O, the film's atom first); contacts within 1.17 times their covalent radii and 0.7 Å of both atoms' shortest: Si–O 2.0 per nm² at 1.68–1.71 Å, Pt–O 1.3 per nm² at 2.21–2.26 Å, Pt–Lu 5.4 per nm² at 2.80–3.57 Å, Si–Lu 2.7 per nm² at 3.06–3.43 Å", "structure": {"cell_A": [[8.868, 0.0, 0.0], [2.956, 16.721, 0.0], [0.0, 0.0, 43.2]], "symbols": "O Lu O O Lu Lu O O Lu O Lu O O O Lu Lu O O O Lu O Lu O O Lu Lu O O Lu O Lu O O O Lu Lu O O O Lu O Lu O O Lu Lu O O Lu O Lu O O O Lu Lu O O O Lu O Lu O O Lu Lu O O Lu O Lu O O O Lu Lu O O O Lu O Lu O O Lu Lu O O Lu O Lu O O O Lu Lu O O O Lu O Lu O O Lu Lu O O Lu O Lu O O O Lu Lu O O O Lu O Lu O O Lu Lu O O Lu O Lu O O O Lu Lu O O O Lu O Lu O O Lu Lu O O Lu O Lu O O O Lu Lu O O O Lu O Lu O O Lu Lu O O Lu O Lu O O O Lu Lu O O O Lu O Lu O O Lu Lu O O Lu O Lu O O O Lu Lu O O O Lu Pt Pt Si Si Si Si Pt Pt Pt Pt Si Si Si Si Pt Pt Pt Pt Si Si Si Si Pt Pt Pt Pt Si Si Si Si Pt Pt Pt Pt Si Si Si Si Pt Pt Pt Pt Si Si Si Si Pt Pt Pt Pt Si Si Si Si Pt Pt Pt Pt Si Si Si Si Pt Pt Pt Pt Si Si Si Si Pt Pt Pt Pt Si Si Si Si Pt Pt Pt Pt Si Si Si Si Pt Pt Pt Pt Si Si Si Si Pt Pt Pt Pt Si Si Si Si Pt Pt Pt Pt Si Si Si Si Pt Pt Pt Pt Si Si Si Si Pt Pt", "substrate_atoms": 200, "positions_from_the_learned_potential_A": [[0.83, 4.13, 6.72], [4.18, 0.21, 6.95], [3.72, 2.29, 6.81], [6.44, 5.72, 6.95], [1.49, 2.15, 7.13], [4.46, 6.32, 7.17], [2.37, 6.75, 6.97], [8.2, 1.87, 7.32], [7.67, 4.03, 7.31], [2.19, 0.01, 7.35], [1.67, 5.17, 8.4], [5.08, 7.59, 8.68], [5.08, 0.77, 8.74], [3.91, 5.05, 8.71], [4.25, 2.89, 8.81], [7.21, 7.02, 8.73], [6.37, 3.28, 8.97], [2.0, 3.0, 9.01], [8.43, 5.22, 8.96], [7.23, 1.23, 9.07], [8.15, 8.26, 10.33], [4.23, 6.41, 10.45], [1.97, 6.21, 10.4], [8.43, 2.23, 10.6], [7.4, 4.19, 10.67], [7.38, 16.72, 10.69], [6.36, 6.13, 10.75], [3.94, 2.16, 10.91], [1.69, 1.96, 10.9], [6.63, 0.07, 11.01], [7.59, 7.18, 12.26], [6.36, 3.13, 12.33], [3.93, 5.41, 12.34], [8.42, 5.08, 12.42], [1.67, 5.5, 12.5], [7.59, 1.32, 12.5], [1.98, 3.36, 12.58], [9.7, 7.59, 12.65], [0.83, 0.77, 12.66], [4.24, 3.27, 12.74], [3.79, 8.36, 13.99], [7.19, 4.32, 14.07], [6.62, 6.5, 14.07], [3.66, 1.77, 14.22], [4.43, 6.27, 14.31], [1.48, 2.09, 14.31], [8.16, 2.41, 14.39], [2.25, 6.04, 14.54], [1.67, 8.22, 14.55], [5.08, 4.18, 14.63], [7.59, 0.91, 15.88], [2.12, 3.41, 15.95], [8.04, 4.95, 15.96], [0.97, 0.82, 16.04], [7.19, 7.04, 16.12], [4.24, 2.86, 16.12], [9.32, 7.46, 16.2], [4.94, 7.13, 16.27], [5.46, 1.05, 16.28], [1.28, 5.36, 16.36], [5.21, 4.09, 17.61], [1.28, 2.23, 17.69], [7.9, 2.05, 17.69], [2.51, 6.41, 17.84], [4.43, -0.0, 17.93], [7.39, 4.18, 17.93], [3.4, 1.95, 18.01], [6.88, 6.31, 18.16], [4.63, 6.13, 18.17], [9.57, 4.27, 18.25], [4.61, 3.0, 19.54], [9.3, 7.32, 19.59], [1.01, 1.22, 19.61], [5.46, 0.91, 19.67], [7.57, 1.32, 19.73], [1.66, 5.51, 19.75], [4.95, 7.53, 19.81], [6.74, 3.46, 19.93], [3.75, 4.94, 19.86], [7.18, 7.45, 19.98], [0.84, 4.2, 21.31], [4.26, 0.13, 21.35], [3.61, 2.3, 21.39], [6.66, 6.0, 21.55], [1.44, 2.07, 21.58], [4.42, 6.19, 21.59], [2.24, 6.61, 21.64], [8.14, 1.85, 21.75], [7.55, 4.04, 21.86], [5.09, 16.7, 22.0], [1.74, 5.13, 23.11], [5.03, 7.6, 23.07], [5.17, 0.72, 23.15], [3.78, 4.72, 22.99], [4.33, 2.76, 23.46], [7.03, 7.22, 23.35], [6.35, 3.2, 23.36], [1.44, 2.91, 23.65], [8.4, 5.46, 23.6], [7.15, 1.1, 23.48], [6.74, 12.49, 6.72], [10.09, 8.57, 6.95], [9.63, 10.65, 6.81], [3.48, 14.08, 6.95], [7.4, 10.51, 7.13], [10.37, 14.68, 7.17], [8.29, 15.11, 6.97], [5.25, 10.23, 7.32], [4.71, 12.39, 7.31], [8.1, 8.37, 7.35], [7.58, 13.53, 8.4], [10.99, 15.95, 8.68], [2.12, 9.13, 8.74], [9.82, 13.41, 8.71], [10.17, 11.25, 8.81], [4.25, 15.38, 8.73], [3.41, 11.64, 8.97], [7.91, 11.36, 9.01], [5.47, 13.58, 8.96], [4.27, 9.59, 9.07], [5.19, 16.62, 10.33], [10.14, 14.77, 10.45], [7.88, 14.57, 10.4], [5.48, 10.59, 10.6], [4.45, 12.55, 10.67], [10.34, 8.36, 10.69], [3.4, 14.49, 10.75], [9.85, 10.52, 10.91], [7.6, 10.32, 10.9], [3.67, 8.43, 11.01], [4.63, 15.54, 12.26], [3.4, 11.49, 12.33], [9.84, 13.77, 12.34], [5.46, 13.44, 12.42], [7.59, 13.86, 12.5], [4.63, 9.68, 12.5], [7.9, 11.72, 12.58], [6.74, 15.96, 12.65], [6.74, 9.13, 12.66], [10.15, 11.63, 12.74], [9.7, 16.72, 13.99], [4.24, 12.68, 14.07], [3.66, 14.86, 14.07], [9.57, 10.13, 14.22], [10.35, 14.63, 14.31], [7.39, 10.45, 14.31], [5.21, 10.77, 14.39], [8.16, 14.4, 14.54], [7.59, 16.58, 14.55], [10.99, 12.55, 14.63], [4.63, 9.27, 15.88], [8.04, 11.77, 15.95], [5.08, 13.31, 15.96], [6.88, 9.18, 16.04], [4.24, 15.4, 16.12], [10.15, 11.22, 16.12], [6.36, 15.82, 16.2], [10.85, 15.49, 16.27], [2.51, 9.41, 16.28], [7.19, 13.72, 16.36], [2.25, 12.45, 17.61], [7.19, 10.59, 17.69], [4.94, 10.41, 17.69], [8.42, 14.77, 17.84], [10.35, 8.36, 17.93], [4.43, 12.54, 17.93], [9.32, 10.31, 18.01], [3.93, 14.68, 18.16], [10.54, 14.49, 18.17], [6.62, 12.63, 18.25], [10.54, 11.37, 19.53], [6.36, 15.66, 19.59], [6.9, 9.6, 19.62], [2.51, 9.26, 19.68], [4.63, 9.67, 19.77], [7.59, 13.86, 19.76], [10.89, 15.9, 19.81], [3.81, 11.79, 19.96], [9.7, 13.32, 19.89], [4.25, 15.79, 19.99], [6.76, 12.58, 21.34], [10.16, 8.52, 21.35], [9.59, 10.69, 21.35], [3.76, 14.28, 21.56], [7.41, 10.48, 21.6], [10.38, 14.64, 21.61], [8.21, 14.95, 21.64], [5.2, 10.18, 21.86], [4.63, 12.32, 21.91], [8.02, 8.4, 21.96], [7.8, 13.46, 23.14], [11.15, 15.99, 23.18], [2.13, 9.14, 23.22], [9.9, 13.21, 23.07], [10.16, 11.17, 23.47], [4.25, 15.37, 23.36], [3.5, 11.55, 23.63], [7.97, 11.32, 23.54], [5.54, 13.47, 23.68], [4.12, 9.41, 23.6], [5.92, 9.49, 36.43], [2.59, 5.88, 36.34], [8.02, 8.31, 36.48], [4.79, 6.76, 35.79], [2.31, 7.66, 34.9], [6.73, 9.55, 34.26], [4.51, 8.51, 34.02], [8.83, 8.45, 33.96], [2.24, 7.56, 32.47], [6.64, 7.39, 32.4], [4.39, 6.48, 32.26], [8.84, 8.42, 31.59], [6.37, 9.18, 30.79], [3.08, 7.85, 30.07], [8.58, 10.25, 29.96], [5.25, 6.81, 29.91], [6.42, 9.22, 28.42], [3.1, 5.72, 28.4], [8.43, 8.0, 28.05], [5.28, 6.51, 27.45], [2.74, 7.49, 26.55], [7.22, 9.29, 25.95], [4.94, 8.45, 26.16], [9.17, 7.83, 25.84], [4.73, 12.83, 36.43], [10.27, 9.23, 36.34], [6.84, 11.66, 36.48], [3.61, 10.1, 35.79], [10.0, 11.01, 34.9], [5.55, 12.9, 34.26], [3.33, 11.85, 34.02], [7.65, 11.8, 33.96], [9.93, 10.9, 32.47], [5.46, 10.73, 32.4], [3.21, 9.82, 32.26], [7.66, 11.76, 31.59], [5.19, 12.53, 30.79], [10.81, 11.19, 30.1], [7.38, 13.58, 29.97], [4.04, 10.07, 29.84], [5.1, 12.42, 28.46], [1.74, 9.1, 28.18], [7.29, 11.48, 28.02], [3.97, 10.18, 27.4], [10.22, 10.98, 26.63], [5.73, 12.96, 25.3], [3.59, 11.93, 25.83], [7.81, 11.6, 25.75], [3.55, 16.17, 36.43], [9.09, 12.57, 36.34], [5.66, 15.0, 36.48], [2.43, 13.44, 35.79], [8.82, 14.35, 34.9], [4.37, 16.24, 34.26], [11.01, 15.19, 34.02], [6.47, 15.14, 33.96], [8.75, 14.25, 32.47], [4.28, 14.08, 32.4], [10.89, 13.17, 32.26], [6.48, 15.11, 31.59], [4.01, 15.87, 30.79], [9.62, 14.55, 30.13], [3.28, 0.18, 30.0], [2.92, 13.5, 29.94], [4.05, 15.94, 28.44], [9.51, 12.54, 28.36], [6.11, 14.72, 28.17], [2.88, 13.32, 27.53], [9.36, 14.32, 26.58], [5.08, 16.15, 26.13], [2.72, 15.12, 26.07], [7.08, 14.75, 26.02], [8.28, 2.8, 36.43], [7.91, 15.92, 36.34], [1.52, 1.62, 36.48], [7.16, 0.07, 35.79], [4.68, 0.97, 34.9], [9.1, 2.87, 34.26], [6.87, 1.82, 34.02], [2.33, 1.76, 33.96], [4.61, 0.87, 32.47], [0.14, 0.7, 32.4], [9.71, 16.51, 32.26], [2.34, 1.73, 31.59], [8.74, 2.5, 30.79], [5.52, 1.13, 30.15], [2.1, 3.52, 30.02], [7.66, 0.08, 29.92], [8.8, 2.52, 28.52], [8.42, 15.89, 28.29], [2.04, 1.48, 28.17], [7.73, 0.05, 27.48], [5.38, 1.05, 26.66], [1.09, 2.79, 25.28], [7.67, 1.93, 26.09], [3.11, 1.7, 26.07], [7.1, 6.14, 36.43], [3.77, 2.54, 36.34], [9.21, 4.97, 36.48], [5.98, 3.41, 35.79], [3.5, 4.32, 34.9], [7.92, 6.21, 34.26], [5.69, 5.16, 34.02], [1.15, 5.11, 33.96], [3.43, 4.22, 32.47], [7.83, 4.04, 32.4], [5.57, 3.13, 32.26], [1.15, 5.07, 31.59], [7.55, 5.84, 30.79], [4.33, 4.51, 30.15], [9.75, 6.88, 29.96], [6.48, 3.46, 29.99], [7.52, 5.79, 28.48], [4.31, 2.48, 28.48], [9.67, 4.73, 28.18], [6.53, 3.36, 27.59], [3.86, 4.09, 26.45], [8.38, 5.56, 25.29], [6.14, 4.94, 25.96], [1.72, 5.29, 26.05]], "relaxed_positions_A": [[0.83, 4.13, 6.72], [4.18, 0.21, 6.95], [3.72, 2.29, 6.81], [6.44, 5.72, 6.95], [1.49, 2.15, 7.13], [4.46, 6.32, 7.17], [2.37, 6.75, 6.97], [8.2, 1.87, 7.32], [7.67, 4.03, 7.31], [2.19, 0.01, 7.35], [1.67, 5.17, 8.4], [5.08, 7.59, 8.68], [5.08, 0.77, 8.74], [3.91, 5.05, 8.71], [4.25, 2.89, 8.81], [7.21, 7.02, 8.73], [6.37, 3.28, 8.97], [2.0, 3.0, 9.01], [8.43, 5.22, 8.96], [7.23, 1.23, 9.07], [8.15, 8.26, 10.33], [4.23, 6.41, 10.45], [1.97, 6.21, 10.4], [8.43, 2.23, 10.6], [7.4, 4.19, 10.67], [7.38, 16.72, 10.69], [6.36, 6.13, 10.75], [3.94, 2.16, 10.91], [1.69, 1.96, 10.9], [6.63, 0.07, 11.01], [7.59, 7.18, 12.26], [6.36, 3.13, 12.33], [3.93, 5.41, 12.34], [8.42, 5.08, 12.42], [1.67, 5.5, 12.5], [7.59, 1.32, 12.5], [1.98, 3.36, 12.58], [9.7, 7.59, 12.65], [0.83, 0.77, 12.66], [4.24, 3.27, 12.74], [3.79, 8.36, 13.99], [7.19, 4.32, 14.07], [6.62, 6.5, 14.07], [3.66, 1.77, 14.22], [4.43, 6.27, 14.31], [1.48, 2.09, 14.31], [8.16, 2.41, 14.39], [2.25, 6.04, 14.54], [1.67, 8.22, 14.55], [5.08, 4.18, 14.63], [7.59, 0.91, 15.88], [2.12, 3.41, 15.95], [8.04, 4.95, 15.96], [0.97, 0.82, 16.04], [7.19, 7.04, 16.12], [4.24, 2.86, 16.12], [9.32, 7.46, 16.2], [4.94, 7.13, 16.27], [5.46, 1.05, 16.28], [1.28, 5.36, 16.36], [5.21, 4.09, 17.61], [1.28, 2.23, 17.69], [7.9, 2.05, 17.69], [2.51, 6.41, 17.84], [4.43, 0.0, 17.93], [7.39, 4.18, 17.93], [3.4, 1.95, 18.01], [6.88, 6.31, 18.16], [4.63, 6.13, 18.17], [9.57, 4.27, 18.25], [4.61, 3.0, 19.51], [9.29, 7.33, 19.57], [0.98, 1.22, 19.59], [5.45, 0.91, 19.65], [7.57, 1.32, 19.71], [1.66, 5.52, 19.72], [4.94, 7.54, 19.78], [6.74, 3.44, 19.9], [3.75, 4.94, 19.84], [7.17, 7.47, 19.96], [0.86, 4.2, 21.27], [4.23, 0.15, 21.32], [3.6, 2.3, 21.34], [6.62, 5.99, 21.49], [1.44, 2.07, 21.54], [4.39, 6.22, 21.55], [2.23, 6.61, 21.59], [8.15, 1.89, 21.71], [7.56, 4.06, 21.8], [5.06, 16.71, 21.95], [1.73, 5.11, 23.03], [5.02, 7.65, 22.96], [5.15, 0.78, 23.08], [3.76, 4.76, 22.95], [4.34, 2.79, 23.36], [6.99, 7.19, 23.26], [6.34, 3.22, 23.26], [1.5, 2.91, 23.6], [8.41, 5.48, 23.5], [7.14, 1.13, 23.41], [6.74, 12.49, 6.72], [10.09, 8.57, 6.95], [9.63, 10.65, 6.81], [3.48, 14.08, 6.95], [7.4, 10.51, 7.13], [10.37, 14.68, 7.17], [8.29, 15.11, 6.97], [5.25, 10.23, 7.32], [4.71, 12.39, 7.31], [8.1, 8.37, 7.35], [7.58, 13.53, 8.4], [10.99, 15.95, 8.68], [2.12, 9.13, 8.74], [9.82, 13.41, 8.71], [10.17, 11.25, 8.81], [4.25, 15.38, 8.73], [3.41, 11.64, 8.97], [7.91, 11.36, 9.01], [5.47, 13.58, 8.96], [4.27, 9.59, 9.07], [5.19, 16.62, 10.33], [10.14, 14.77, 10.45], [7.88, 14.57, 10.4], [5.48, 10.59, 10.6], [4.45, 12.55, 10.67], [10.34, 8.36, 10.69], [3.4, 14.49, 10.75], [9.85, 10.52, 10.91], [7.6, 10.32, 10.9], [3.67, 8.43, 11.01], [4.63, 15.54, 12.26], [3.4, 11.49, 12.33], [9.84, 13.77, 12.34], [5.46, 13.44, 12.42], [7.59, 13.86, 12.5], [4.63, 9.68, 12.5], [7.9, 11.72, 12.58], [6.74, 15.96, 12.65], [6.74, 9.13, 12.66], [10.15, 11.63, 12.74], [9.7, 16.72, 13.99], [4.24, 12.68, 14.07], [3.66, 14.86, 14.07], [9.57, 10.13, 14.22], [10.35, 14.63, 14.31], [7.39, 10.45, 14.31], [5.21, 10.77, 14.39], [8.16, 14.4, 14.54], [7.59, 16.58, 14.55], [10.99, 12.55, 14.63], [4.63, 9.27, 15.88], [8.04, 11.77, 15.95], [5.08, 13.31, 15.96], [6.88, 9.18, 16.04], [4.24, 15.4, 16.12], [10.15, 11.22, 16.12], [6.36, 15.82, 16.2], [10.85, 15.49, 16.27], [2.51, 9.41, 16.28], [7.19, 13.72, 16.36], [2.25, 12.45, 17.61], [7.19, 10.59, 17.69], [4.94, 10.41, 17.69], [8.42, 14.77, 17.84], [10.35, 8.36, 17.93], [4.43, 12.54, 17.93], [9.32, 10.31, 18.01], [3.93, 14.68, 18.16], [10.54, 14.49, 18.17], [6.62, 12.63, 18.25], [10.54, 11.36, 19.5], [6.35, 15.68, 19.57], [6.88, 9.6, 19.6], [2.51, 9.27, 19.66], [4.62, 9.68, 19.75], [7.59, 13.87, 19.72], [10.88, 15.91, 19.78], [3.8, 11.78, 19.93], [9.7, 13.32, 19.86], [4.24, 15.81, 19.96], [6.76, 12.58, 21.28], [10.14, 8.52, 21.32], [9.56, 10.67, 21.29], [3.73, 14.29, 21.5], [7.4, 10.48, 21.55], [10.36, 14.64, 21.55], [8.19, 14.97, 21.59], [5.21, 10.23, 21.82], [4.64, 12.34, 21.86], [7.99, 8.4, 21.91], [7.78, 13.44, 23.04], [11.11, 16.03, 23.03], [2.14, 9.18, 23.14], [9.87, 13.21, 22.97], [10.16, 11.19, 23.37], [4.17, 15.38, 23.27], [3.49, 11.57, 23.57], [7.98, 11.33, 23.45], [5.55, 13.51, 23.6], [4.12, 9.45, 23.54], [5.92, 9.46, 36.4], [2.6, 5.86, 36.31], [8.03, 8.29, 36.44], [4.8, 6.73, 35.76], [2.32, 7.64, 34.86], [6.74, 9.53, 34.23], [4.52, 8.48, 33.99], [8.84, 8.43, 33.92], [2.25, 7.54, 32.43], [6.65, 7.36, 32.37], [4.4, 6.45, 32.23], [8.85, 8.39, 31.56], [6.38, 9.16, 30.76], [3.12, 7.85, 30.04], [8.61, 10.23, 29.98], [5.27, 6.8, 29.88], [6.49, 9.23, 28.38], [3.09, 5.71, 28.37], [8.5, 8.02, 27.99], [5.27, 6.52, 27.44], [2.75, 7.49, 26.52], [7.23, 9.24, 25.86], [4.96, 8.41, 26.12], [9.21, 7.8, 25.75], [4.74, 12.8, 36.4], [10.28, 9.2, 36.31], [6.85, 11.63, 36.44], [3.62, 10.07, 35.76], [10.01, 10.98, 34.86], [5.56, 12.87, 34.23], [3.33, 11.83, 33.99], [7.66, 11.77, 33.92], [9.94, 10.88, 32.43], [5.47, 10.71, 32.37], [3.22, 9.8, 32.23], [7.67, 11.74, 31.56], [5.2, 12.5, 30.76], [10.84, 11.19, 30.07], [7.42, 13.56, 29.95], [4.07, 10.07, 29.81], [5.2, 12.44, 28.41], [1.79, 9.11, 28.16], [7.35, 11.47, 27.91], [4.01, 10.16, 27.32], [10.25, 10.97, 26.56], [5.76, 13.03, 25.23], [3.67, 11.96, 25.79], [7.77, 11.53, 25.64], [3.56, 16.15, 36.4], [9.1, 12.55, 36.31], [5.67, 14.98, 36.44], [2.44, 13.42, 35.76], [8.82, 14.33, 34.86], [4.38, 16.22, 34.23], [11.02, 15.17, 33.99], [6.48, 15.11, 33.92], [8.75, 14.22, 32.43], [4.29, 14.05, 32.37], [10.9, 13.14, 32.23], [6.48, 15.08, 31.56], [4.01, 15.85, 30.76], [9.66, 14.55, 30.09], [3.32, 0.18, 30.01], [2.97, 13.5, 29.92], [4.14, 16.0, 28.42], [9.57, 12.49, 28.34], [6.18, 14.75, 28.15], [2.91, 13.3, 27.51], [9.46, 14.29, 26.57], [5.15, 16.14, 26.06], [2.81, 15.12, 26.08], [7.16, 14.72, 26.02], [8.29, 2.77, 36.4], [7.92, 15.89, 36.31], [1.53, 1.6, 36.44], [7.17, 0.04, 35.76], [4.69, 0.95, 34.86], [9.11, 2.84, 34.23], [6.88, 1.79, 33.99], [2.34, 1.74, 33.92], [4.62, 0.85, 32.43], [0.15, 0.67, 32.37], [9.72, 16.49, 32.23], [2.35, 1.71, 31.56], [8.74, 2.47, 30.76], [5.56, 1.14, 30.11], [2.12, 3.51, 30.02], [7.69, 0.09, 29.89], [8.86, 2.48, 28.48], [8.47, 15.89, 28.28], [2.11, 1.5, 28.11], [7.78, 0.06, 27.43], [5.43, 1.05, 26.62], [1.1, 2.77, 25.23], [7.72, 1.93, 26.03], [3.14, 1.68, 26.02], [7.11, 6.12, 36.4], [3.78, 2.51, 36.31], [9.22, 4.94, 36.44], [5.98, 3.39, 35.76], [3.5, 4.29, 34.86], [7.92, 6.19, 34.23], [5.7, 5.14, 33.99], [1.15, 5.08, 33.92], [3.43, 4.19, 32.43], [7.84, 4.02, 32.37], [5.58, 3.11, 32.23], [1.16, 5.05, 31.56], [7.56, 5.82, 30.76], [4.35, 4.5, 30.11], [9.79, 6.87, 29.96], [6.52, 3.47, 29.95], [7.59, 5.81, 28.45], [4.34, 2.47, 28.46], [9.69, 4.7, 28.12], [6.57, 3.34, 27.53], [3.95, 4.1, 26.52], [8.41, 5.57, 25.19], [6.2, 5.0, 25.96], [1.72, 5.24, 26.01]], "largest_force_eV_per_A": 0.038}, "notes_on_the_results": {"known_limit": "Against measurements of liquid metals on crystals with a gap, this method's works of separation did worse than predicting no change. They are those of ideal, clean faces, and can be many times the measured ones, above all on diamond, SiC and nitrides. Where our DFT code holds a lanthanide's 4f shell in the core, it uses pslibrary's PAW files with an added f projector. That projector was set by agreement with VASP, so a repeat in VASP isn't wholly independent. "}, "run_times": ["structure search with the learned potential PET-MAD and D3 (320 atoms): 1,292 s on 16 vCPUs (AMD EPYC).", "r²SCAN+rVV10 potentials and edges of a bulk crystal in our DFT code (40 atoms): 13 s on 16 vCPUs (AMD EPYC).", "HSE06 band edges of a bulk crystal in our DFT code (40 atoms): 102 s on 60 vCPUs (AMD EPYC).", "r²SCAN+rVV10 relaxation of a slab in our DFT code, 5 runs (200 to 320 atoms): 2,091 to 14,355 s each on 16 vCPUs (AMD EPYC).", "r²SCAN+rVV10 single point of a slab in our DFT code, 2 runs (320 atoms): 4,244 to 4,370 s each on 60 vCPUs (Intel Xeon).", "r²SCAN+rVV10 single point of a slab in our DFT code, 2 runs (200 atoms): 1,498 to 1,818 s each on 16 vCPUs (Intel Xeon).", "r²SCAN+rVV10 relaxation of a slab in our DFT code (120 atoms): 493 s on 16 vCPUs (AMD EPYC).", "r²SCAN+rVV10 single point of a slab in our DFT code (120 atoms): 117 s on 16 vCPUs (AMD EPYC)."]}